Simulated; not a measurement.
{"series": "Adsorption of RuO4 on bare oxides, beyond DFT", "what_changes": "the oxide", "about": "These values are gathered from the members' own records, and the series may have further members that aren't given here. A pair of members is compared in the methods that have both. The methods disagree on it if two put it in opposite orders, each by more than any stated margin, and it's otherwise too close to tell if one is within that margin. Signs are counted likewise. A percentage is null where the mean size is within the margin. Agreement between methods doesn't show that they're right.", "quantities": [{"quantity": "adsorption energy, in eV", "methods_and_checks": ["Plane-wave PAW DFT, with one adsorbate in a periodic slab's cell. A learned potential proposed the poses, r²SCAN+rVV10 relaxed the best, and the other functionals took its lowest structure, which they relaxed again on metals and left as it was elsewhere, so another form may be lower in them. Each value is for the lowest structure found in which the adsorbate stays whole, counted from the clean slab and the free adsorbate, and is negative for binding. A member that reacted in every start, or in effect in its lowest structure, is missing. Reactions weren't searched for and no barrier was calculated, so a member with no remark on a lower product may be only metastable too. Members can also differ in their cell, as each one's coverage shows, and unlike surfaces in their slab's thickness and in how fully they're ended. The methods beyond DFT are single points on r²SCAN+rVV10's structures. The RPA takes the whole slab and PBEsol's orbitals, and rSE adds renormalised single excitations. A CCSD(T)-corrected value is RPA+rSE's on the slab, or failing that r²SCAN+rVV10's, plus CCSD(T)'s difference from it on a capped cluster."], "members": [{"member": "bare α-quartz SiO₂(0001), closed by siloxane bridges", "note": "0.7 per nm²; no bond to the surface; in r²SCAN+rVV10 its class is unchecked against measurements; in CCSD(T) its class is unchecked against measurements", "CCSD(T)-corrected": -0.33, "RPA+rSE": -0.33, "RPA": -0.26, "r²SCAN+rVV10": -0.35, "rev-vdW-DF2": -0.26, "RPBE-D3": -0.36, "HSE06-D3": -0.41, "ωB97M-V": -0.34}, {"member": "bare anatase TiO₂(101)", "note": "0.9 per nm²; O bonded to the surface's Ti at 2.45 Å; in r²SCAN+rVV10 its class is unchecked against measurements; in RPA+rSE its class is unchecked against measurements", "RPA+rSE": -0.94, "RPA": -0.62, "r²SCAN+rVV10": -0.84, "rev-vdW-DF2": -0.62, "RPBE-D3": -0.71, "HSE06-D3": -0.81, "ωB97M-V": -0.73}, {"member": "bare monoclinic ZrO₂(-111)", "note": "0.8 per nm²; O bonded to the surface's Zr at 2.36 Å; in r²SCAN+rVV10 its class is unchecked against measurements; in RPA+rSE its class is unchecked against measurements", "RPA+rSE": -1.59, "RPA": -1.02, "r²SCAN+rVV10": -1.33, "rev-vdW-DF2": -1.01, "RPBE-D3": -0.7, "HSE06-D3": -1.11, "ωB97M-V": -1.04}], "agreement": {"margin": 0.05, "all methods": {"on_each_member's_sign": {"agree": 3, "disagree": 0}, "on_each_pair's_order": {"agree": 2, "disagree": 0, "too_close_to_tell": 1}}, "RPA against RPA+rSE": {"on_each_member's_sign": {"agree": 3, "disagree": 0}, "on_each_pair's_order": {"agree": 3, "disagree": 0}, "mean_difference": 0.32, "mean_absolute_difference_as_percent_of_the_mean_size": 33.6, "mean_absolute_difference_in_changes_between_members_as_percent_of_their_mean_size": 39.7}, "r²SCAN+rVV10 against RPA+rSE": {"on_each_member's_sign": {"agree": 3, "disagree": 0}, "on_each_pair's_order": {"agree": 3, "disagree": 0}, "mean_difference": 0.113, "mean_absolute_difference_as_percent_of_the_mean_size": 13.3, "mean_absolute_difference_in_changes_between_members_as_percent_of_their_mean_size": 22.2}, "rev-vdW-DF2 against RPA+rSE": {"on_each_member's_sign": {"agree": 3, "disagree": 0}, "on_each_pair's_order": {"agree": 3, "disagree": 0}, "mean_difference": 0.323, "mean_absolute_difference_as_percent_of_the_mean_size": 33.9, "mean_absolute_difference_in_changes_between_members_as_percent_of_their_mean_size": 40.5}, "RPBE-D3 against RPA+rSE": {"on_each_member's_sign": {"agree": 3, "disagree": 0}, "on_each_pair's_order": {"agree": 2, "disagree": 0, "too_close_to_tell": 1}, "mean_difference": 0.363, "mean_absolute_difference_as_percent_of_the_mean_size": 40.2, "mean_absolute_difference_in_changes_between_members_as_percent_of_their_mean_size": 73.0}, "HSE06-D3 against RPA+rSE": {"on_each_member's_sign": {"agree": 3, "disagree": 0}, "on_each_pair's_order": {"agree": 3, "disagree": 0}, "mean_difference": 0.177, "mean_absolute_difference_as_percent_of_the_mean_size": 24.1, "mean_absolute_difference_in_changes_between_members_as_percent_of_their_mean_size": 44.4}, "ωB97M-V against RPA+rSE": {"on_each_member's_sign": {"agree": 3, "disagree": 0}, "on_each_pair's_order": {"agree": 3, "disagree": 0}, "mean_difference": 0.25, "mean_absolute_difference_as_percent_of_the_mean_size": 26.9, "mean_absolute_difference_in_changes_between_members_as_percent_of_their_mean_size": 44.4}}}]}